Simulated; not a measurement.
{"formula": "Ti6Ir5Cu", "space_group": "Immm", "property": "plasma frequency and Fermi velocity", "method": {"name": "r²SCAN", "program": "The DFT code and BoltzTraP2 26.3.1", "known_error": "In our tests on 28 metals, its plasma frequencies missed the measured ones by 13% in the median and were mostly too high, most of all in the magnets Fe and FeSn, at 1.7 and 2.6 times the measured."}, "notes": ["BoltzTraP2 interpolated the bands from 4063 irreducible k-points. The sums over the Fermi surface are at 300 K, without spin–orbit coupling. The plasma frequency is Drude's, unscreened. All electrons are taken to have one mean free path λ, which isn't calculated. Correlations that make electrons heavier are left out."], "structure": {"cell": {"a": 4.177, "b": 6.764, "c": 12.531}, "sites": [["Ti", "4g", 0, 0.2534, 0], ["Ti", "8l", 0, 0.2487, 0.3341], ["Ir", "2b", 0, 0.5, 0.5], ["Ir", "4i", 0, 0, 0.1678], ["Ir", "4j", 0.5, 0, 0.3357], ["Cu", "2c", 0.5, 0.5, 0]], "relaxed_in": "r²SCAN", "starting_structure": "a guess, made by putting other elements into a known structure and scaling its cell"}, "values": {"plasma_frequency_eV": 4.25, "rms_fermi_velocity_1e5_m_per_s": 3.36, "resistivity_times_mean_free_path_1e-16_ohm_m2": 10.2, "lowest_plasma_frequency_eV": 3.55, "highest_plasma_frequency_eV": 5.36, "resistivity_times_mean_free_path_along_best_axis_1e-16_ohm_m2": 6.69, "resistivity_times_mean_free_path_along_worst_axis_1e-16_ohm_m2": 14.6}, "ground_state": {"method": "r²SCAN", "program": "dft", "energy_above_hull_meV_per_atom": 28, "magnetic_order": "none"}, "notes_on_the_results": {"notes": ["The plasma frequency is 5.36 eV along b, 3.58 along a and 3.55 along c, with a root mean square of 4.25. On their own k-mesh, these sums have 0.91 states per eV and atom at the Fermi level.", "The resistivity times λ is 6.69 × 10⁻¹⁶ Ω m² along b, 13.4 along a and 14.6 along c, with a harmonic mean of 10.2."]}, "run_times": {"this_property": ["r²SCAN single point with band energies, 13 runs (12 atoms, 240 k-points): from 16 s (bands at 77 k-points) to 57 s (bands at 320 k-points) on 16 vCPUs, summing to 7.9 min.", "BoltzTraP2, band interpolation and Boltzmann transport, 4 runs (12 atoms): from 5 s (8 bands, 77 irreducible k-points) to 14 s (9 bands, 1,319 irreducible k-points) on 4 vCPUs (Intel Xeon), summing to 33 s.", "BoltzTraP2, band interpolation and Boltzmann transport (12 atoms, 9 bands, 4,063 irreducible k-points): 52 s on 32 vCPUs (AMD EPYC).", "Together these used 2.6 vCPU-hours."]}}